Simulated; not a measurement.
{"material": "Pnma LaLuO₃(001) on Pbam PbZrO₃(100)", "family": "junctions of semiconductors and insulators", "design": {"substrate": "PbZrO3", "film": "LaLuO3", "fit": 1}, "method": "One abrupt interface between two stoichiometric slabs in vacuum, at 0 K, with the film strained to the substrate. Indices are on the axes of each space group's standard setting. Each crystal was relaxed beforehand in r²SCAN+rVV10 in VASP. The learned potential PET-MAD ranked its faces and endings, and with D3 chose the arrangement, and but for magnetic metals and some other magnets set the film's thinning and inner displacements and each slab's far face, which DFT holds as they are. r²SCAN+rVV10 in our DFT code (PAW, 480 eV, dipole correction) relaxed up to 6 Å on each side of the interface, and the same atoms of each slab alone, for up to three pairs of endings. The values are those of the pair with the highest work of separation less the cost of its two cuts, which is the potential's less what the bare slabs gain in DFT. Band edges are those of the unstrained bulk crystals in HSE06, plus any spin–orbit shift from r²SCAN in VASP, lined up by the atoms' potentials in each slab's middle, and followed to the interface along any field there.", "check_against_measurements": {"summary": "The valence offsets were compared with published measurements on 103 pairs, whatever face was measured, and the conduction offsets on 40, many of them derived from measured gaps. They were 0.91 and 0.93 eV off (root mean square). Half of the valence offsets were within 0.38 eV, but 19 missed by over 1 eV, and the worst by 3.9 eV. Sorted afterwards, those with a face that is said to be made neutral by a partly filled plane, or with a warning of a field, did no better than predicting no change, and those with a gap of over 6 eV were about 1.2 eV off. The work and the dipole are unchecked. About a fifth of the library was added after this comparison: most of its magnets, ordered alloys and semimetals, every crystal of over 24 atoms, and those with Pr, Nd or a noble gas.", "properties": {"valence offset": {"bar": "missed, with a mean error in a change of 0.92 eV, against a bar of 0.35 and 1.76 for predicting no change", "least_change_taken_as_resolved": "0.95 eV"}, "conduction offset": {"bar": "missed, with a mean error in a change of 0.70 eV, against a bar of 0.35 and 1.42 for predicting no change", "least_change_taken_as_resolved": "0.95 eV"}}}, "known_limit": "Where our DFT code holds a lanthanide's 4f shell in the core, it uses pslibrary's PAW files with an added f projector. That projector was set by agreement with VASP, so a repeat in VASP isn't wholly independent.", "warnings": ["The 4f electrons of Lu are held in the core, as for a trivalent atom, by pslibrary's PAW files with an added f projector that was set by agreement with VASP.", "Only those faces of PbZrO₃ that have small cells were tried, so it may have one of lower energy.", "Nothing tests how far the two crystals would react in time, or whether this interface could be grown. Other faces, endings or oxygen contents can give very different values."], "caution": "Some of these results are doubtful; see the notes after them.", "substrate": {"formula": "PbZrO3", "space_group": "Pbam", "lattice_lengths_A": [5.88, 11.804, 8.193], "face": "(100)", "cells_in_the_ending": 1, "outer_planes_before_relaxing": "O₂, Pb₂Zr₂ at 0.4 Å, O₆ at 1.7 Å, O₂ at 1.9 Å (the cut goes through a plane of Pb₃Zr₄O₃, and leaves it partly filled, with Pb₂Zr₂O)", "on_the_relaxed_bare_face": "each element's outermost atom lies at a depth of 0.0 Å for O, 0.6 Å for Zr and 0.8 Å for Pb", "hse06_gap_eV": 3.53, "r2scan_rvv10_gap_without_spin_orbit_coupling_eV": 3.12, "spin_orbit_coupling_included": true, "bare_ionisation_energy_eV": 5.63, "bare_electron_affinity_eV": 2.1}, "film": {"formula": "LaLuO3", "space_group": "Pnma", "lattice_lengths_A": [5.956, 8.295, 5.778], "face": "(001)", "cells_in_the_ending": 1, "outer_planes_before_relaxing": "O₂, O at 0.5 Å, La₂Lu₂ at 1.1 Å, O at 1.8 Å", "on_the_relaxed_bare_face": "each element's outermost atom lies at a depth of 0.0 Å for O, 0.5 Å for La and 0.8 Å for Lu", "note": "The lattice lengths are the unstrained crystal's, and the bare levels the strained film's.", "hse06_gap_eV": 6.56, "r2scan_rvv10_gap_without_spin_orbit_coupling_eV": 5.11, "spin_orbit_coupling_included": true, "bare_ionisation_energy_eV": 6.32, "bare_electron_affinity_eV": -0.23}, "fit": "2 cells of LaLuO₃(001) on 1 of PbZrO₃(100), with [010] along [001], in 96.7 Å² and 280 atoms; the film is strained by −0.9% and −1.2% in the plane and +0.9% along its normal", "values": {"valence_offset_eV": -1.62, "conduction_offset_eV": 1.4, "work_of_separation_J_per_m2": 0.97, "shortest_distance_across_A": 2.12, "interface_dipole_eV": -0.93, "alignment": "straddling (type I), with the lower conduction edge in PbZrO₃ and the higher valence edge in PbZrO₃"}, "standard_errors": {}, "definitions": {"valence_offset_eV": "The film's valence edge less the substrate's.", "conduction_offset_eV": "The film's conduction edge less the substrate's.", "work_of_separation_J_per_m2": "The energy to part the interface into two relaxed slabs, with the film still strained.", "shortest_distance_across_A": "The shortest distance between an atom of the substrate and one of the film.", "interface_dipole_eV": "How far joining raises the film's levels against the substrate's, from where a common vacuum level puts them."}, "search": ["the learned potential PET-MAD, with D3's dispersion, relaxed 32 placings of 2 pairs of endings, and has a work of separation of 1.02 J/m² for this one", "PbZrO₃ ends, before relaxing and in one cell of its face, in O₂, Pb₂Zr₂ at 0.4 Å, O₆ at 1.7 Å, O₂ at 1.9 Å (the cut goes through a plane of Pb₃Zr₄O₃, and leaves it partly filled, with Pb₂Zr₂O)", "LaLuO₃ ends, before relaxing and in one cell of its face, in O₂, O at 0.5 Å, La₂Lu₂ at 1.1 Å, O at 1.8 Å"], "other_endings": ["in the same DFT with PbZrO₃ ending in PbO₂, PbZr₂ at 0.4 Å, O₆ at 1.7 Å, O₂ at 1.9 Å (the cut goes through a plane of Pb₂Zr₄O₂, and leaves it partly filled, with PbZr₂O₂), which ranks 0.11 J/m² behind: valence offset −1.57 eV, conduction offset +1.45 eV, dipole −0.77 eV and work of separation 0.86 J/m², with a bare ionisation energy of 5.53 eV for PbZrO₃ and O–Zr nearest across (its joined cell's furthest atom, of O, moved 0.70 Å)"], "bonding": "shortest distance across 2.12 Å (O–Zr, the film's atom first); contacts within 1.17 times their covalent radii and 0.7 Å of both atoms' shortest: O–Zr 2.1 per nm² at 2.12 Å, La–O 2.1 per nm² at 2.32–2.47 Å, Lu–Pb 1.0 per nm² at 3.81 Å", "structure": {"cell_A": [[8.193, 0.0, 0.0], [0.0, 11.804, 0.0], [0.0, 0.0, 56.0]], "symbols": "O O Zr Zr Pb Pb O O O O O O O O O Pb Pb O Zr Zr Zr Zr O Pb Pb O O O O O O O O O O Pb Pb O Zr Zr Zr Zr O Pb Pb O O O O O O O O O O Pb Pb O Zr Zr Zr Zr O Pb Pb O O O O O O O O O O Pb Pb O Zr Zr Zr Zr O Pb Pb O O O O O O O O O O Pb Pb O Zr Zr Zr Zr O Pb Pb O O O O O O O O O O Pb Pb O Zr Zr Zr Zr O Pb Pb O O O O O O O O O Pb Pb Zr Zr O O O O O La Lu Lu La O O O O O O La Lu Lu La O O O O O O La Lu Lu La O O O O O O La Lu Lu La O O O O O O La Lu Lu La O O O O O O La Lu Lu La O O O O O O La Lu Lu La O O O O O O La Lu Lu La O O O O O O La Lu Lu La O O O O O O La Lu Lu La O O O O O O La Lu Lu La O O O O O O La Lu Lu La O O O O O O La Lu Lu La O O O O O O La Lu Lu La O O O", "substrate_atoms": 140, "positions_from_the_learned_potential_A": [[0.01, 1.43, 6.95], [4.1, 1.38, 7.01], [2.07, 1.3, 7.56], [6.13, 1.26, 7.55], [8.16, 4.05, 7.71], [4.18, 4.57, 7.77], [1.9, 2.95, 8.58], [6.3, 2.93, 8.53], [5.84, 5.67, 8.73], [2.52, 5.72, 8.75], [6.1, 11.78, 8.93], [2.06, 11.71, 8.84], [6.6, 8.8, 9.03], [1.73, 8.58, 9.26], [0.02, 4.57, 9.93], [3.66, 7.38, 9.9], [8.13, 7.49, 8.41], [4.12, 3.99, 10.15], [6.16, 10.19, 10.31], [1.99, 10.26, 10.33], [6.13, 4.52, 10.4], [2.07, 4.44, 10.37], [4.07, 9.98, 10.49], [8.17, 1.46, 10.65], [4.15, 1.39, 10.69], [8.19, 10.74, 10.76], [6.38, 2.8, 11.59], [1.81, 2.85, 11.64], [2.43, 0.03, 11.8], [5.75, 0.02, 11.82], [2.3, 5.98, 11.69], [5.98, 5.85, 11.86], [1.86, 9.05, 12.09], [6.35, 9.03, 12.06], [0.0, 1.11, 12.99], [4.1, 10.35, 13.0], [0.0, 10.28, 13.04], [4.1, 1.86, 13.13], [2.05, 7.37, 13.23], [6.14, 7.37, 13.23], [2.05, 1.47, 13.33], [6.14, 1.47, 13.33], [4.1, 7.76, 13.43], [0.0, 4.38, 13.52], [4.1, 4.45, 13.56], [0.0, 7.01, 13.57], [1.79, 3.09, 14.57], [6.41, 3.09, 14.57], [5.75, 5.9, 14.75], [2.44, 5.9, 14.75], [5.96, 0.0, 14.75], [2.23, 0.0, 14.75], [6.41, 8.72, 14.93], [1.79, 8.72, 14.93], [0.0, 4.79, 15.93], [4.1, 7.35, 15.94], [0.0, 7.42, 15.98], [4.1, 4.04, 16.07], [6.14, 10.34, 16.17], [2.05, 10.34, 16.17], [6.14, 4.43, 16.27], [2.05, 4.43, 16.27], [4.1, 9.95, 16.37], [0.0, 1.52, 16.46], [4.1, 1.45, 16.5], [0.0, 10.69, 16.51], [6.41, 2.82, 17.51], [1.79, 2.82, 17.51], [2.44, 0.0, 17.69], [5.75, 0.0, 17.69], [2.23, 5.9, 17.69], [5.96, 5.9, 17.69], [1.79, 8.99, 17.87], [6.41, 8.99, 17.87], [0.0, 1.11, 18.87], [4.1, 10.35, 18.88], [0.0, 10.28, 18.92], [4.1, 1.86, 19.01], [2.05, 7.37, 19.11], [6.14, 7.37, 19.11], [2.05, 1.47, 19.21], [6.14, 1.47, 19.21], [4.1, 7.76, 19.31], [0.0, 4.38, 19.4], [4.1, 4.45, 19.44], [0.0, 7.01, 19.45], [1.79, 3.09, 20.45], [6.41, 3.09, 20.45], [5.75, 5.9, 20.63], [2.44, 5.9, 20.63], [5.96, 0.0, 20.63], [2.23, 0.0, 20.63], [6.41, 8.72, 20.81], [1.79, 8.72, 20.81], [0.0, 4.79, 21.81], [4.1, 7.35, 21.82], [0.0, 7.42, 21.86], [4.1, 4.04, 21.95], [6.14, 10.34, 22.05], [2.05, 10.34, 22.05], [6.14, 4.43, 22.15], [2.05, 4.43, 22.15], [4.1, 9.95, 22.25], [8.15, 1.52, 22.41], [4.03, 1.42, 22.42], [0.0, 10.62, 22.4], [6.51, 2.96, 23.56], [1.8, 2.8, 23.35], [2.41, 0.01, 23.53], [5.77, 0.05, 23.51], [2.31, 5.85, 23.65], [5.96, 6.02, 23.43], [1.89, 9.01, 23.77], [6.3, 9.09, 23.83], [8.17, 1.04, 24.7], [4.14, 10.35, 24.68], [8.18, 10.26, 24.76], [4.06, 1.79, 24.9], [2.08, 7.37, 25.0], [6.12, 7.31, 24.94], [1.99, 1.47, 25.12], [6.11, 1.51, 25.18], [4.12, 7.83, 25.29], [7.9, 4.24, 25.55], [3.6, 4.35, 25.46], [0.01, 7.25, 25.18], [1.75, 3.15, 26.17], [6.6, 2.82, 26.55], [5.87, 5.97, 26.46], [2.48, 6.02, 26.55], [5.98, 11.67, 26.44], [2.14, 11.79, 26.55], [6.39, 8.61, 26.91], [1.77, 8.65, 26.85], [4.22, 7.08, 27.56], [8.17, 7.26, 27.54], [6.1, 10.37, 27.83], [2.04, 10.38, 27.82], [4.07, 9.85, 28.28], [8.17, 10.19, 28.38], [1.9, 9.59, 49.05], [6.19, 9.59, 49.05], [4.04, 7.05, 48.98], [8.14, 10.56, 48.27], [6.01, 7.64, 48.23], [2.08, 7.64, 48.23], [4.04, 10.66, 48.56], [8.14, 1.2, 48.09], [2.47, 11.61, 47.03], [5.62, 11.62, 47.03], [2.35, 8.41, 46.32], [5.72, 8.41, 46.33], [8.14, 10.02, 46.03], [4.04, 1.16, 45.38], [6.07, 10.32, 45.34], [2.01, 10.33, 45.34], [8.13, 7.64, 45.25], [4.04, 10.59, 44.61], [1.44, 0.28, 44.14], [6.64, 0.25, 44.12], [1.49, 9.16, 43.54], [6.61, 9.12, 43.57], [4.04, 7.64, 43.09], [8.14, 10.6, 42.47], [6.09, 7.36, 42.4], [2.0, 7.36, 42.4], [4.05, 10.03, 42.32], [8.14, 1.17, 41.71], [2.5, 11.46, 41.26], [5.56, 11.51, 41.23], [2.5, 8.51, 40.62], [5.57, 8.55, 40.65], [8.14, 10.03, 40.17], [4.05, 1.17, 39.56], [6.09, 10.31, 39.48], [2.0, 10.31, 39.48], [8.14, 7.64, 39.41], [4.04, 10.59, 38.79], [1.49, 0.3, 38.34], [6.62, 0.26, 38.31], [1.49, 9.16, 37.71], [6.61, 9.12, 37.74], [4.04, 7.64, 37.26], [8.14, 10.6, 36.64], [6.09, 7.36, 36.57], [2.0, 7.36, 36.57], [4.05, 10.03, 36.49], [8.14, 1.17, 35.88], [2.5, 11.46, 35.43], [5.56, 11.51, 35.4], [2.53, 8.55, 34.83], [5.55, 8.58, 34.85], [8.14, 10.03, 34.29], [4.06, 1.23, 33.69], [6.08, 10.31, 33.65], [2.01, 10.31, 33.65], [8.15, 7.65, 33.65], [4.04, 10.72, 32.99], [1.55, 0.33, 32.54], [6.51, 0.35, 32.53], [1.74, 9.08, 31.89], [6.34, 9.09, 31.89], [4.04, 7.46, 31.06], [8.15, 10.17, 30.7], [6.18, 7.1, 30.82], [1.9, 7.1, 30.83], [4.06, 9.94, 30.75], [8.15, 1.69, 29.99], [2.15, 11.1, 29.81], [5.98, 11.11, 29.8], [1.9, 3.69, 49.05], [6.19, 3.69, 49.05], [4.04, 1.15, 48.98], [8.14, 4.66, 48.27], [6.01, 1.73, 48.23], [2.08, 1.73, 48.23], [4.04, 4.75, 48.56], [8.14, 7.1, 48.09], [2.47, 5.71, 47.03], [5.62, 5.71, 47.03], [2.35, 2.51, 46.32], [5.72, 2.51, 46.33], [8.14, 4.12, 46.03], [4.04, 7.06, 45.38], [6.07, 4.42, 45.34], [2.01, 4.43, 45.34], [8.13, 1.73, 45.25], [4.04, 4.68, 44.61], [1.44, 6.18, 44.14], [6.64, 6.16, 44.12], [1.49, 3.25, 43.54], [6.61, 3.22, 43.57], [4.04, 1.74, 43.09], [8.14, 4.69, 42.47], [6.09, 1.46, 42.4], [2.0, 1.46, 42.4], [4.05, 4.12, 42.32], [8.14, 7.08, 41.71], [2.5, 5.56, 41.26], [5.56, 5.6, 41.23], [2.5, 2.61, 40.62], [5.57, 2.65, 40.65], [8.14, 4.13, 40.17], [4.05, 7.08, 39.56], [6.09, 4.41, 39.48], [2.0, 4.41, 39.48], [8.14, 1.74, 39.41], [4.04, 4.69, 38.79], [1.49, 6.21, 38.34], [6.62, 6.17, 38.31], [1.49, 3.25, 37.71], [6.61, 3.22, 37.74], [4.04, 1.74, 37.26], [8.14, 4.69, 36.64], [6.09, 1.46, 36.57], [2.0, 1.46, 36.57], [4.05, 4.12, 36.49], [8.14, 7.08, 35.88], [2.5, 5.56, 35.43], [5.56, 5.6, 35.4], [2.53, 2.62, 34.79], [5.57, 2.65, 34.81], [8.14, 4.13, 34.35], [4.04, 7.06, 33.73], [6.12, 4.4, 33.6], [1.96, 4.39, 33.6], [8.14, 1.75, 33.56], [4.04, 4.66, 32.92], [1.66, 6.35, 32.74], [6.44, 6.36, 32.73], [1.49, 3.12, 31.89], [6.59, 3.13, 31.88], [4.05, 1.8, 30.89], [8.12, 4.0, 30.16], [6.15, 1.26, 30.71], [1.94, 1.26, 30.73], [4.03, 4.24, 30.66], [8.14, 7.72, 30.23], [2.03, 5.17, 29.95], [6.03, 5.18, 29.93]], "relaxed_positions_A": [[0.01, 1.43, 6.95], [4.1, 1.38, 7.01], [2.07, 1.3, 7.56], [6.13, 1.26, 7.55], [8.16, 4.05, 7.71], [4.18, 4.57, 7.77], [1.9, 2.95, 8.58], [6.3, 2.93, 8.53], [5.84, 5.67, 8.73], [2.52, 5.72, 8.75], [6.1, 11.78, 8.93], [2.06, 11.71, 8.84], [6.6, 8.8, 9.03], [1.73, 8.58, 9.26], [0.02, 4.57, 9.93], [3.66, 7.38, 9.9], [8.13, 7.49, 8.41], [4.12, 3.99, 10.15], [6.16, 10.19, 10.31], [1.99, 10.26, 10.33], [6.13, 4.52, 10.4], [2.07, 4.44, 10.37], [4.07, 9.98, 10.49], [8.17, 1.46, 10.65], [4.15, 1.39, 10.69], [8.19, 10.74, 10.76], [6.38, 2.8, 11.59], [1.81, 2.85, 11.64], [2.43, 0.03, 11.8], [5.75, 0.02, 11.82], [2.3, 5.98, 11.69], [5.98, 5.85, 11.86], [1.86, 9.05, 12.09], [6.35, 9.03, 12.06], [0.0, 1.11, 12.99], [4.1, 10.35, 13.0], [0.0, 10.28, 13.04], [4.1, 1.86, 13.13], [2.05, 7.37, 13.23], [6.14, 7.37, 13.23], [2.05, 1.47, 13.33], [6.14, 1.47, 13.33], [4.1, 7.76, 13.43], [0.0, 4.38, 13.52], [4.1, 4.45, 13.56], [0.0, 7.01, 13.57], [1.79, 3.09, 14.57], [6.41, 3.09, 14.57], [5.75, 5.9, 14.75], [2.44, 5.9, 14.75], [5.96, 0.0, 14.75], [2.23, 0.0, 14.75], [6.41, 8.72, 14.93], [1.79, 8.72, 14.93], [0.0, 4.79, 15.93], [4.1, 7.35, 15.94], [0.0, 7.42, 15.98], [4.1, 4.04, 16.07], [6.14, 10.34, 16.17], [2.05, 10.34, 16.17], [6.14, 4.43, 16.27], [2.05, 4.43, 16.27], [4.1, 9.95, 16.37], [0.0, 1.52, 16.46], [4.1, 1.45, 16.5], [0.0, 10.69, 16.51], [6.41, 2.82, 17.51], [1.79, 2.82, 17.51], [2.44, 0.0, 17.69], [5.75, 0.0, 17.69], [2.23, 5.9, 17.69], [5.96, 5.9, 17.69], [1.79, 8.99, 17.87], [6.41, 8.99, 17.87], [0.0, 1.11, 18.87], [4.1, 10.35, 18.88], [0.0, 10.28, 18.92], [4.1, 1.86, 19.01], [2.05, 7.37, 19.11], [6.14, 7.37, 19.11], [2.05, 1.47, 19.21], [6.14, 1.47, 19.21], [4.1, 7.76, 19.31], [0.0, 4.38, 19.4], [4.1, 4.45, 19.44], [0.0, 7.01, 19.45], [1.79, 3.09, 20.45], [6.41, 3.09, 20.45], [5.75, 5.9, 20.63], [2.44, 5.9, 20.63], [5.96, 0.0, 20.63], [2.23, 0.0, 20.63], [6.41, 8.72, 20.81], [1.79, 8.72, 20.81], [0.0, 4.79, 21.81], [4.1, 7.35, 21.82], [0.0, 7.42, 21.86], [4.1, 4.04, 21.95], [6.14, 10.34, 22.05], [2.05, 10.34, 22.05], [6.14, 4.43, 22.15], [2.05, 4.43, 22.15], [4.1, 9.95, 22.25], [8.17, 1.51, 22.41], [4.04, 1.4, 22.41], [-0.0, 10.6, 22.42], [6.53, 2.97, 23.57], [1.78, 2.82, 23.37], [2.4, 0.03, 23.52], [5.78, 0.06, 23.49], [2.32, 5.86, 23.65], [5.96, 6.03, 23.43], [1.9, 9.02, 23.8], [6.29, 9.1, 23.86], [8.18, 1.03, 24.71], [4.14, 10.34, 24.68], [8.17, 10.27, 24.77], [4.07, 1.78, 24.89], [2.07, 7.37, 25.0], [6.11, 7.3, 24.95], [2.0, 1.46, 25.12], [6.11, 1.5, 25.17], [4.11, 7.85, 25.3], [7.91, 4.2, 25.49], [3.61, 4.35, 25.39], [0.0, 7.25, 25.22], [1.77, 3.13, 26.18], [6.59, 2.82, 26.53], [5.82, 5.94, 26.44], [2.49, 6.0, 26.53], [5.98, 11.64, 26.41], [2.16, 11.77, 26.53], [6.39, 8.59, 26.97], [1.76, 8.62, 26.9], [4.21, 7.06, 27.56], [8.17, 7.22, 27.55], [6.11, 10.37, 27.83], [2.05, 10.37, 27.83], [4.08, 9.86, 28.3], [8.17, 10.2, 28.4], [1.91, 9.61, 49.04], [6.2, 9.61, 49.04], [4.06, 7.06, 48.97], [8.15, 10.57, 48.27], [6.02, 7.65, 48.22], [2.09, 7.65, 48.22], [4.06, 10.67, 48.55], [8.16, 1.22, 48.08], [2.48, 11.63, 47.02], [5.64, 11.63, 47.02], [2.36, 8.43, 46.31], [5.74, 8.43, 46.32], [8.15, 10.03, 46.03], [4.05, 1.17, 45.37], [6.08, 10.34, 45.34], [2.03, 10.34, 45.33], [8.15, 7.65, 45.24], [4.06, 10.6, 44.6], [1.46, 0.29, 44.13], [6.66, 0.27, 44.12], [1.51, 9.17, 43.53], [6.63, 9.13, 43.56], [4.06, 7.65, 43.08], [8.15, 10.61, 42.46], [6.11, 7.37, 42.39], [2.01, 7.37, 42.39], [4.06, 10.04, 42.31], [8.16, 1.19, 41.7], [2.51, 11.48, 41.25], [5.58, 11.52, 41.22], [2.51, 8.52, 40.61], [5.59, 8.57, 40.65], [8.16, 10.04, 40.17], [4.06, 1.19, 39.55], [6.11, 10.33, 39.48], [2.01, 10.33, 39.47], [8.15, 7.66, 39.4], [4.06, 10.6, 38.78], [1.51, 0.32, 38.33], [6.63, 0.28, 38.3], [1.51, 9.17, 37.7], [6.63, 9.13, 37.73], [4.06, 7.65, 37.25], [8.15, 10.61, 36.64], [6.11, 7.37, 36.56], [2.01, 7.37, 36.56], [4.06, 10.04, 36.48], [8.16, 1.19, 35.87], [2.51, 11.48, 35.42], [5.58, 11.52, 35.39], [2.54, 8.56, 34.83], [5.58, 8.59, 34.84], [8.15, 10.05, 34.26], [4.07, 1.28, 33.65], [6.08, 10.34, 33.65], [2.03, 10.33, 33.66], [8.16, 7.66, 33.63], [4.06, 10.75, 33.0], [1.55, 0.32, 32.51], [6.56, 0.33, 32.5], [1.81, 9.09, 31.89], [6.31, 9.1, 31.89], [4.06, 7.46, 31.09], [8.16, 10.19, 30.72], [6.18, 7.12, 30.83], [1.94, 7.11, 30.83], [4.07, 9.96, 30.76], [8.16, 1.72, 30.04], [2.15, 11.13, 29.81], [6.0, 11.14, 29.8], [1.91, 3.7, 49.04], [6.2, 3.7, 49.04], [4.06, 1.16, 48.97], [8.15, 4.67, 48.27], [6.02, 1.75, 48.22], [2.09, 1.75, 48.22], [4.06, 4.77, 48.55], [8.16, 7.12, 48.08], [2.48, 5.72, 47.02], [5.64, 5.73, 47.02], [2.36, 2.52, 46.31], [5.74, 2.53, 46.32], [8.15, 4.13, 46.03], [4.05, 7.08, 45.37], [6.08, 4.44, 45.34], [2.03, 4.44, 45.33], [8.15, 1.75, 45.24], [4.06, 4.7, 44.6], [1.46, 6.19, 44.13], [6.66, 6.17, 44.12], [1.51, 3.27, 43.53], [6.63, 3.23, 43.56], [4.06, 1.75, 43.08], [8.15, 4.71, 42.46], [6.11, 1.47, 42.39], [2.01, 1.47, 42.39], [4.06, 4.14, 42.31], [8.16, 7.09, 41.7], [2.51, 5.57, 41.25], [5.58, 5.62, 41.22], [2.51, 2.62, 40.61], [5.59, 2.66, 40.65], [8.16, 4.14, 40.17], [4.06, 7.09, 39.55], [6.11, 4.42, 39.48], [2.01, 4.42, 39.47], [8.15, 1.76, 39.4], [4.06, 4.7, 38.78], [1.51, 6.22, 38.33], [6.63, 6.18, 38.3], [1.51, 3.27, 37.7], [6.63, 3.23, 37.73], [4.06, 1.75, 37.25], [8.15, 4.71, 36.64], [6.11, 1.47, 36.56], [2.01, 1.47, 36.56], [4.06, 4.14, 36.48], [8.16, 7.09, 35.87], [2.51, 5.57, 35.42], [5.58, 5.62, 35.39], [2.53, 2.64, 34.8], [5.59, 2.66, 34.81], [8.15, 4.15, 34.33], [4.06, 7.09, 33.71], [6.14, 4.42, 33.61], [1.98, 4.41, 33.62], [8.16, 1.75, 33.55], [4.06, 4.65, 32.94], [1.67, 6.34, 32.72], [6.45, 6.35, 32.71], [1.55, 3.1, 31.92], [6.56, 3.11, 31.92], [4.06, 1.77, 30.94], [8.15, 4.05, 30.26], [6.18, 1.27, 30.72], [1.95, 1.27, 30.73], [4.06, 4.23, 30.67], [8.16, 7.72, 30.31], [2.06, 5.18, 29.98], [6.06, 5.19, 29.97]], "largest_force_eV_per_A": 0.012}, "notes_on_the_results": {"warnings": ["PbZrO₃'s bare levels, and so the dipole, are those of its partly filled plane, and may be far from a real surface's. So may the line-up, where the crystals hardly bond."]}, "run_times": ["structure search with the learned potential PET-MAD and D3 (280 atoms): 1,315 s on 16 vCPUs (AMD EPYC).", "r²SCAN+rVV10 potentials and edges of a bulk crystal in our DFT code (40 atoms): 16 s on 16 vCPUs (Intel Xeon).", "HSE06 band edges of a bulk crystal in our DFT code (40 atoms): 50 s on 60 vCPUs (AMD EPYC).", "r²SCAN+rVV10 potentials and edges of a bulk crystal in our DFT code (20 atoms): 13 s on 16 vCPUs (AMD EPYC).", "HSE06 band edges of a bulk crystal in our DFT code (20 atoms): 108 s on 60 vCPUs (AMD EPYC).", "r²SCAN+rVV10 relaxation of a slab in our DFT code, 5 runs (140 to 280 atoms): 703 to 8,297 s each on 16 vCPUs (AMD EPYC, Intel Xeon).", "r²SCAN+rVV10 single point of a slab in our DFT code, 2 runs (280 atoms): 850 to 1,589 s each on 60 vCPUs (AMD EPYC, Intel Xeon).", "r²SCAN+rVV10 relaxation of a slab in our DFT code, 2 runs (140 atoms): 105 to 166 s each on 16 vCPUs (AMD EPYC).", "r²SCAN+rVV10 single point of a slab in our DFT code, 2 runs (140 atoms): 133 to 178 s each on 16 vCPUs (Intel Xeon).", "r²SCAN+rVV10 single point of a slab in our DFT code (140 atoms): 659 s on 16 vCPUs (Intel Xeon)."]}